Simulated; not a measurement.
{"property": "local vibrational modes of a defect", "host": "diamond", "formula": "C", "defect": "B on a site of C paired with Ge on a site of C", "symbol": "B_C–Ge_C", "charge": "0", "space_group_of_the_host": "Fd-3m", "series": ["Local modes of B on a site of C paired with another defect, in diamond", "Local modes of B_C–Ge_C in diamond, by charge", "Local modes of B_C–Ge_C(0) across hosts"], "method": "Every value is calculated by DFT, and not measured, in the plane-wave PAW program VASP 6.6.1, and is in the meta-GGA r²SCAN unless it's under another method's name. The cell has 96 sites, on the lattice of r²SCAN in our DFT code, with one mean-value k-point, a cutoff of 500 eV and the PAW files B_GW, C_GW_new and Ge_d. Each run began with a rough one in PBEsol. The form and spin that it starts from were the lowest at this charge in HSE06, in a search of many sites, shapes and spins in our DFT code, on an earlier build, in which this charge is stable for some Fermi levels. That leaves out states whose carrier spreads into the host's bands. Such a search misses a lower form in about 4% of cases. r²SCAN relaxed that start, and moved the light atom (B#1) by ±0.02 Å along three axes. The other force constants began as the perfect supercell's in r²SCAN, with guessed springs for new bonds. Those that a local mode needs were then calculated, by further moves along it, until at least 95% of it lay along calculated moves. That analysis is by our own code. To compare methods, the screened hybrid HSE06 and the GGAs PBEsol and RPBE were each set to relax the defect in that cell, and to move one light atom there along its stiffest axis. All keep that one lattice. Each method's own would change its values. There is no dispersion term, spin–orbit coupling, temperature or zero-point expansion of the lattice.", "lab_check": "For modes of heavier atoms, r²SCAN passed a check against 45 measured lines in semiconductors, with none in an oxide. It found no mode for one. Its harmonic values of the rest were 2.0% off on average and 9% at worst, and its changes between defects in one host were 8% off, with the right sign in 269 of the 270 that were over 3%. HSE06 was about 2% off, and PBEsol and RPBE 3 to 4% too low. Over both H and heavier atoms, 45 isotope shifts were 4.6% off. Most of the measured lines were read in abstracts, reviews and tables, and no mode in a gap of the host's bands was among them.", "known_error": "In 95 defects in oxides, nitrides and other crystals with wide gaps, a cell of about twice this size changed local modes by 0.5% on average and 2.6% at most, but for one that relaxed otherwise. A 2×2×2 k-mesh changed those of about 120 defects by 0.2% on average and 3% at most. Harder PAW files at 950 eV changed 115 defects' modes by 0.5% on average and 7% at most. Moving every atom changed three defects' by at most 0.2%. A mode near a band's edge can count as local in one cell and not in another, and one can be missed if it's weakly localised, above all in a gap, or if it lies mostly on a displaced neighbour. Under 1,000 cm⁻¹ HSE06's values, which come from its forces, are now and then rough. ", "definitions": "A local mode here lies outside the perfect crystal's phonon bands (over 1% above their top, or in a gap and 2.5% clear of them), and has at least 30% of its kinetic energy on the light atoms and their neighbours. The defect's other atoms may have modes of their own, which are given apart, and only where they were calculated and lie over 2% above the bands. The point group is that of the atoms within about 3 Å of the defect, to 0.05 Å. Modes that it makes degenerate are given as one, at their mean, since the cell's shape and its k-points can split them, and can lower the point group too. Wavenumbers are harmonic unless they're called anharmonic, and are for each element's commonest isotope. Whether a mode shows in infrared absorption or Raman scattering isn't calculated. A light atom's force constants and own wavenumbers are with every other atom held, along its three principal axes, and aren't lines of a spectrum. Its quartiles are those of the wavenumbers among which its kinetic energy along that axis is shared once all atoms move. Inside the host's bands these are rough, since they rest mostly on the perfect crystal's force constants, and are no sharp lines. A small v is a vacancy.", "structure_in_r²SCAN": {"shape": "One B lies 0.32 Å from a 4-fold site of C, with 3 C at 1.53 to 1.54 Å and 1 Ge at 1.84 Å. One Ge lies on a 4-fold site of C, with 3 C at 1.77 Å and 1 B at 1.84 Å. Those two atoms are 1.84 Å apart.", "point_group": "C3v", "atoms_Å": {"B#1": "0.000 0.000 0.000", "C#2": "-0.751 0.744 -1.110", "C#3": "1.113 0.746 0.748", "C#4": "-0.750 -1.114 0.745", "Ge#5": "1.053 -1.070 -1.067"}, "largest_force_left_eV/Å": 0.002}, "electrons_in_r²SCAN": {"net_spin_μB": 1, "moments_in_the_atoms'_spheres_μB": {"B#1": 0.2, "Ge#5": 0.24}, "least_gap_within_one_spin_at_the_k_point_eV": 1.44, "energies_of_other_net_spins_above_it_unrelaxed_eV": {"3 μB": 5.22}}, "top_of_the_host's_phonon_bands_in_r²SCAN": "1349 cm⁻¹, from the force constants of a perfect cell of 216 sites.", "local_modes": "In r²SCAN none was found about B#1, whose motion is shared among the host's own modes, or only weakly localised.", "light_atoms_in_r²SCAN": [{"atom": "B#1", "neighbours_Å": {"C#2": 1.533, "C#3": 1.534, "C#4": 1.535, "Ge#5": 1.842}, "principal_axes": [{"axis": "-0.87 -0.03 -0.50", "force_constant_eV/Å²": 42.8, "own_wavenumber_cm⁻¹": 1029, "quartiles_cm⁻¹": [700, 1070, 1300]}, {"axis": "-0.26 -0.82 0.51", "force_constant_eV/Å²": 42.2, "own_wavenumber_cm⁻¹": 1022, "quartiles_cm⁻¹": [690, 1020, 1290]}, {"axis": "-0.42 0.57 0.70", "force_constant_eV/Å²": 39.9, "own_wavenumber_cm⁻¹": 993, "quartiles_cm⁻¹": [970, 1020, 1070]}]}], "own_wavenumber_of_B#1_along_its_stiffest_axis": {"by_method_cm⁻¹": {"r²SCAN": 1029, "HSE06": 1035, "PBEsol": 1018, "RPBE": 1025}, "methods'_range_as_%_of_their_mean": 1.7}, "bonds_by_method_Å": {"mean from B#1 to C#2, C#3 and C#4": {"r²SCAN": 1.534, "HSE06": 1.536, "PBEsol": 1.537, "RPBE": 1.535}}, "host_crystal": {"primitive_cell_Å": ["0.0000 1.7799 -1.7799", "-1.7799 -1.7799 0.0000", "0.0000 1.7799 1.7799"], "supercell_matrices": {"96 sites": [[2, 4, 4], [0, 4, 1], [-2, 0, 3]]}}, "run_times": ["r²SCAN relaxation, force constants and local modes, in VASP, in the small cell (96 atoms): 655 s on 16 vCPUs (AMD EPYC).", "HSE06 relaxation and displacements, in VASP, in the small cell (96 atoms): 992 s on 32 vCPUs (AMD EPYC).", "PBEsol relaxation and displacements, in VASP, in the small cell (96 atoms): 304 s on 16 vCPUs (AMD EPYC).", "RPBE relaxation and displacements, in VASP, in the small cell (96 atoms): 328 s on 16 vCPUs (AMD EPYC).", "r²SCAN single point at another spin, in VASP, in the small cell (96 atoms): 81 s on 16 vCPUs (AMD EPYC)."]}